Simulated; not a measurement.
{"series": "Diffusion of Cr along grain boundaries of Mo (bcc)", "what_changes": "the boundary", "about": "These values are gathered from the members' own records, and the series may have further members that aren't given here. A pair of members is compared in the methods that have both. The methods disagree on it if two put it in opposite orders, each by more than any stated margin, and it's otherwise too close to tell if one is within that margin. Signs are counted likewise. A percentage is null where the mean size is within the margin. Agreement between methods doesn't show that they're right.", "quantities": [{"quantity": "activation energy in the easiest direction, in eV", "methods_and_checks": ["r²SCAN forms and saddles in the DFT code, from a learned potential's search, with the other methods as single points on those structures, scaled to their own lattices. They're at 0 K, with one defect in a small periodic cell. Each activation energy counts from the lowest state in its own cell, so a boundary that binds the mover can have a higher one than the crystal and still carry more. H, B, C, N and O were made to travel only as interstitials. This sort missed its lab check, of activation energies in metals. Differences between guests in one metal were off by 0.41 eV, or 148% of their measured size. Differences between metals' self-diffusion were off by 0.50 eV, or 54% of their measured size. Most guests' measurements are of the triple product, which includes segregation, and were compared with the route's top over the guest in the perfect crystal. The median of three of our higher-energy boundaries stood for a polycrystal. Each was taken in its easiest direction, though a real polycrystal needs the harder ones too."], "members": [{"member": "Σ3 (112)[1-10] symmetric tilt boundary", "r²SCAN": 4.01, "PBEsol": 3.97, "RPBE": 3.67}, {"member": "Σ5 (310)[001] symmetric tilt boundary", "note": "For Cr as an interstitial, or on a site beside an interstitial Mo atom, at the boundary: at its highest point in either direction the two sides have sheared by 0.4 Å, which one defect couldn't do to a wide boundary, so that barrier may depend on the cell's width.", "r²SCAN": 2.16, "PBEsol": 1.94, "RPBE": 1.96}, {"member": "Σ3 (111)[1-10] symmetric tilt boundary", "r²SCAN": 2.29, "PBEsol": 2.45, "RPBE": 2.22}, {"member": "Σ9 (114)[1-10] symmetric tilt boundary", "r²SCAN": 1.75, "PBEsol": 1.69, "RPBE": 1.63}, {"member": "Σ5 (210)[001] symmetric tilt boundary", "note": "For Cr as an interstitial, or on a site beside an interstitial Mo atom, at the boundary: its highest hop along [001] moves 6 atoms at once, by 8.0 Å in all, in a cell only 7.0 Å wide, so its barrier may depend on that width.", "r²SCAN": 1.79, "PBEsol": 1.82, "RPBE": 1.71}], "agreement": {"margin": 0.05, "PBEsol against r²SCAN": {"on_each_member's_sign": {"agree": 5, "disagree": 0}, "on_each_pair's_order": {"agree": 9, "disagree": 0, "too_close_to_tell": 1}, "mean_difference": -0.026, "mean_absolute_difference_as_percent_of_the_mean_size": 4.3, "mean_absolute_difference_in_changes_between_members_as_percent_of_their_mean_size": 16.9}, "RPBE against r²SCAN": {"on_each_member's_sign": {"agree": 5, "disagree": 0}, "on_each_pair's_order": {"agree": 9, "disagree": 0, "too_close_to_tell": 1}, "mean_difference": -0.162, "mean_absolute_difference_as_percent_of_the_mean_size": 6.8, "mean_absolute_difference_in_changes_between_members_as_percent_of_their_mean_size": 13.1}}}, {"quantity": "segregation energy of the lowest state, in eV (negative where it's bound)", "methods_and_checks": ["r²SCAN forms and saddles in the DFT code, from a learned potential's search, with the other methods as single points on those structures, scaled to their own lattices. They're at 0 K, with one defect in a small periodic cell. Each activation energy counts from the lowest state in its own cell, so a boundary that binds the mover can have a higher one than the crystal and still carry more. H, B, C, N and O were made to travel only as interstitials. This sort missed its lab check, of activation energies in metals. Differences between guests in one metal were off by 0.41 eV, or 148% of their measured size. Differences between metals' self-diffusion were off by 0.50 eV, or 54% of their measured size. Most guests' measurements are of the triple product, which includes segregation, and were compared with the route's top over the guest in the perfect crystal. The median of three of our higher-energy boundaries stood for a polycrystal. Each was taken in its easiest direction, though a real polycrystal needs the harder ones too."], "members": [{"member": "Σ3 (112)[1-10] symmetric tilt boundary", "r²SCAN": -0.04, "PBEsol": -0.05, "RPBE": -0.05}, {"member": "Σ5 (310)[001] symmetric tilt boundary", "note": "For Cr as an interstitial, or on a site beside an interstitial Mo atom, at the boundary: at its highest point in either direction the two sides have sheared by 0.4 Å, which one defect couldn't do to a wide boundary, so that barrier may depend on the cell's width.", "r²SCAN": -0.21, "PBEsol": -0.18, "RPBE": -0.17}, {"member": "Σ3 (111)[1-10] symmetric tilt boundary", "r²SCAN": -0.65, "PBEsol": -0.65, "RPBE": -0.58}, {"member": "Σ9 (114)[1-10] symmetric tilt boundary", "r²SCAN": -0.73, "PBEsol": -0.74, "RPBE": -0.65}, {"member": "Σ5 (210)[001] symmetric tilt boundary", "note": "For Cr as an interstitial, or on a site beside an interstitial Mo atom, at the boundary: its highest hop along [001] moves 6 atoms at once, by 8.0 Å in all, in a cell only 7.0 Å wide, so its barrier may depend on that width.", "r²SCAN": -0.48, "PBEsol": -0.51, "RPBE": -0.46}], "agreement": {"margin": 0.05, "PBEsol against r²SCAN": {"on_each_member's_sign": {"agree": 4, "disagree": 0, "too_close_to_tell": 1}, "on_each_pair's_order": {"agree": 10, "disagree": 0}, "mean_difference": -0.004, "mean_absolute_difference_as_percent_of_the_mean_size": 3.8, "mean_absolute_difference_in_changes_between_members_as_percent_of_their_mean_size": 7.1}, "RPBE against r²SCAN": {"on_each_member's_sign": {"agree": 4, "disagree": 0, "too_close_to_tell": 1}, "on_each_pair's_order": {"agree": 10, "disagree": 0}, "mean_difference": 0.04, "mean_absolute_difference_as_percent_of_the_mean_size": 10.4, "mean_absolute_difference_in_changes_between_members_as_percent_of_their_mean_size": 12.6}}}, {"quantity": "activation energy in the easiest direction less the perfect crystal's, in eV", "methods_and_checks": ["r²SCAN forms and saddles in the DFT code, from a learned potential's search, with the other methods as single points on those structures, scaled to their own lattices. They're at 0 K, with one defect in a small periodic cell. Each activation energy counts from the lowest state in its own cell, so a boundary that binds the mover can have a higher one than the crystal and still carry more. H, B, C, N and O were made to travel only as interstitials. This sort missed its lab check, of activation energies in metals. Differences between guests in one metal were off by 0.41 eV, or 148% of their measured size. Differences between metals' self-diffusion were off by 0.50 eV, or 54% of their measured size. Most guests' measurements are of the triple product, which includes segregation, and were compared with the route's top over the guest in the perfect crystal. The median of three of our higher-energy boundaries stood for a polycrystal. Each was taken in its easiest direction, though a real polycrystal needs the harder ones too."], "members": [{"member": "Σ3 (112)[1-10] symmetric tilt boundary", "r²SCAN": -0.3, "PBEsol": -0.16, "RPBE": -0.19}, {"member": "Σ5 (310)[001] symmetric tilt boundary", "note": "For Cr as an interstitial, or on a site beside an interstitial Mo atom, at the boundary: at its highest point in either direction the two sides have sheared by 0.4 Å, which one defect couldn't do to a wide boundary, so that barrier may depend on the cell's width.", "r²SCAN": -2.15, "PBEsol": -2.19, "RPBE": -1.9}, {"member": "Σ3 (111)[1-10] symmetric tilt boundary", "r²SCAN": -2.02, "PBEsol": -1.67, "RPBE": -1.64}, {"member": "Σ9 (114)[1-10] symmetric tilt boundary", "r²SCAN": -2.56, "PBEsol": -2.44, "RPBE": -2.23}, {"member": "Σ5 (210)[001] symmetric tilt boundary", "note": "For Cr as an interstitial, or on a site beside an interstitial Mo atom, at the boundary: its highest hop along [001] moves 6 atoms at once, by 8.0 Å in all, in a cell only 7.0 Å wide, so its barrier may depend on that width.", "r²SCAN": -2.52, "PBEsol": -2.31, "RPBE": -2.15}], "agreement": {"margin": 0.05, "PBEsol against r²SCAN": {"on_each_member's_sign": {"agree": 5, "disagree": 0}, "on_each_pair's_order": {"agree": 9, "disagree": 0, "too_close_to_tell": 1}, "mean_difference": 0.156, "mean_absolute_difference_as_percent_of_the_mean_size": 9.0, "mean_absolute_difference_in_changes_between_members_as_percent_of_their_mean_size": 17.3}, "RPBE against r²SCAN": {"on_each_member's_sign": {"agree": 5, "disagree": 0}, "on_each_pair's_order": {"agree": 9, "disagree": 0, "too_close_to_tell": 1}, "mean_difference": 0.288, "mean_absolute_difference_as_percent_of_the_mean_size": 15.1, "mean_absolute_difference_in_changes_between_members_as_percent_of_their_mean_size": 13.1}}}, {"quantity": "activation energy of that mover's dilute flux in the easiest direction less the perfect crystal's, in eV (with the segregation energy counted)", "methods_and_checks": ["r²SCAN forms and saddles in the DFT code, from a learned potential's search, with the other methods as single points on those structures, scaled to their own lattices. They're at 0 K, with one defect in a small periodic cell. Each activation energy counts from the lowest state in its own cell, so a boundary that binds the mover can have a higher one than the crystal and still carry more. H, B, C, N and O were made to travel only as interstitials. This sort missed its lab check, of activation energies in metals. Differences between guests in one metal were off by 0.41 eV, or 148% of their measured size. Differences between metals' self-diffusion were off by 0.50 eV, or 54% of their measured size. Most guests' measurements are of the triple product, which includes segregation, and were compared with the route's top over the guest in the perfect crystal. The median of three of our higher-energy boundaries stood for a polycrystal. Each was taken in its easiest direction, though a real polycrystal needs the harder ones too."], "members": [{"member": "Σ3 (112)[1-10] symmetric tilt boundary", "r²SCAN": -0.34, "PBEsol": -0.21, "RPBE": -0.23}, {"member": "Σ5 (310)[001] symmetric tilt boundary", "note": "For Cr as an interstitial, or on a site beside an interstitial Mo atom, at the boundary: at its highest point in either direction the two sides have sheared by 0.4 Å, which one defect couldn't do to a wide boundary, so that barrier may depend on the cell's width.", "r²SCAN": -2.36, "PBEsol": -2.37, "RPBE": -2.07}, {"member": "Σ3 (111)[1-10] symmetric tilt boundary", "r²SCAN": -2.68, "PBEsol": -2.33, "RPBE": -2.22}, {"member": "Σ9 (114)[1-10] symmetric tilt boundary", "r²SCAN": -3.29, "PBEsol": -3.18, "RPBE": -2.88}, {"member": "Σ5 (210)[001] symmetric tilt boundary", "note": "For Cr as an interstitial, or on a site beside an interstitial Mo atom, at the boundary: its highest hop along [001] moves 6 atoms at once, by 8.0 Å in all, in a cell only 7.0 Å wide, so its barrier may depend on that width.", "r²SCAN": -2.99, "PBEsol": -2.81, "RPBE": -2.61}], "agreement": {"margin": 0.05, "PBEsol against r²SCAN": {"on_each_member's_sign": {"agree": 5, "disagree": 0}, "on_each_pair's_order": {"agree": 9, "disagree": 0, "too_close_to_tell": 1}, "mean_difference": 0.152, "mean_absolute_difference_as_percent_of_the_mean_size": 6.7, "mean_absolute_difference_in_changes_between_members_as_percent_of_their_mean_size": 12.1}, "RPBE against r²SCAN": {"on_each_member's_sign": {"agree": 5, "disagree": 0}, "on_each_pair's_order": {"agree": 10, "disagree": 0}, "mean_difference": 0.33, "mean_absolute_difference_as_percent_of_the_mean_size": 14.2, "mean_absolute_difference_in_changes_between_members_as_percent_of_their_mean_size": 12.6}}}]}